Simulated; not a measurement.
{"series": "Substitutional Sc at the 1/2⟨111⟩ screw dislocation in bcc elements", "what_changes": "the host", "about": "These values are gathered from the members' own records, and the series may have further members that aren't given here. A pair of members is compared in the methods that have both. The methods disagree on it if two put it in opposite orders, each by more than any stated margin, and it's otherwise too close to tell if one is within that margin. Signs are counted likewise. A percentage is null where the mean size is within the margin. Agreement between methods doesn't show that they're right.", "quantities": [{"quantity": "the binding energy at the best place found, in eV (positive for attraction)", "methods_and_checks": ["Plane-wave PAW DFT, on periodic arrays of dislocations 1 to 4 nm apart. PBEsol relaxed the structures, or RPBE those of Fe, Co and Ni, and the other methods are single points. This kind of calculation narrowly missed its check against measurements. r²SCAN gave 9 of 13 bindings within a factor of 1.5 (median error 18%), while H in Al, N in Fe, O in Ta and Ag in Al were 36 to 70% too weak. Differences between like cases had 13 of 16 signs right, but a median error of 53%, where 50% was allowed. That covers only the hosts Al, Fe, Ni, Cu, Ag, Ta and W."], "members": [{"member": "Nb", "PBEsol": 0.26, "r²SCAN": 0.21, "RPBE": 0.22}, {"member": "Mo", "PBEsol": 0.13, "RPBE": 0.19}, {"member": "Ta", "PBEsol": 0.28, "r²SCAN": 0.24}, {"member": "W", "PBEsol": 0.15, "RPBE": 0.18}]}]}